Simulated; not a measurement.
{"formula": "Ca2Ag5Al5", "space_group": "Amm2", "property": "plasma frequency and Fermi velocity", "method": {"name": "r²SCAN", "program": "The DFT code and BoltzTraP2 26.3.1", "known_error": "In our tests on 28 metals, its plasma frequencies missed the measured ones by 13% in the median and were mostly too high, most of all in the magnets Fe and FeSn, at 1.7 and 2.6 times the measured."}, "notes": ["BoltzTraP2 interpolated the bands from 396 irreducible k-points. The sums over the Fermi surface are at 300 K, without spin–orbit coupling. The plasma frequency is Drude's, unscreened. All electrons are taken to have one mean free path λ, which isn't calculated. Correlations that make electrons heavier are left out."], "values": {"plasma_frequency_eV": 3.36, "rms_fermi_velocity_1e5_m_per_s": 5.75, "resistivity_times_mean_free_path_1e-16_ohm_m2": 26.6, "lowest_plasma_frequency_eV": 3.2, "highest_plasma_frequency_eV": 3.5, "resistivity_times_mean_free_path_along_best_axis_1e-16_ohm_m2": 25.5, "resistivity_times_mean_free_path_along_worst_axis_1e-16_ohm_m2": 28.0}, "structure": {"cell": {"a": 5.354, "b": 10.256, "c": 8.842}, "sites": [["Ca", "2a", 0, 0, 0], ["Ca", "2b", 0.5, 0, 0.3772], ["Ag", "2a", 0, 0, 0.6324], ["Ag", "4d", 0, 0.1908, 0.4041], ["Ag", "4e", 0.5, 0.1818, 0.9467], ["Al", "2b", 0.5, 0, 0.746], ["Al", "8f", 0.2504, 0.2234, 0.6737]], "relaxed_in": "r²SCAN", "starting_structure": "a guess, made by putting other elements into another crystal's structure, and relaxing or resizing it with learned potentials"}, "ground_state": {"method": "r²SCAN", "program": "dft", "energy_above_hull_meV_per_atom": 37, "magnetic_order": "none"}, "notes_on_the_results": {"notes": ["The plasma frequency is 3.50 eV along a, 3.39 along c and 3.20 along b, with a root mean square of 3.36. On their own k-mesh, these sums have 0.26 states per eV and atom at the Fermi level.", "The resistivity times λ is 25.5 × 10⁻¹⁶ Ω m² along a, 26.5 along c and 28.0 along b, with a harmonic mean of 26.6.", "The remaining notes are on the crystal's structure and ground state.", "Another structure of this formula, one built by analogy with a form of Sr₂Ag₅Al₅, in space group Pmmm, lies 35 meV per atom below the crystal."]}, "run_times": {"this_property": ["r²SCAN single point with band energies, 5 runs (12 atoms, 192 k-points): from 10 s (bands at 64 k-points) to 93 s (bands at 320 k-points) on 16 vCPUs, summing to 2.8 min.", "BoltzTraP2, band interpolation and Boltzmann transport, 3 runs (12 atoms, 5 bands): from 3 s (155 irreducible k-points) to 5 s (396 irreducible k-points) on 4 vCPUs (AMD EPYC), summing to 12 s.", "Together these used 45 vCPU-minutes."]}}